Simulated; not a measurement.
{"series": "Br in elemental metals, between the sites", "what_changes": "the host", "about": "These values are gathered from the members' own records, and the series may have further members that aren't given here. A pair of members is compared in the methods that have both. The methods disagree on it if two put it in opposite orders, each by more than any stated margin, and it's otherwise too close to tell if one is within that margin. Signs are counted likewise. A percentage is null where the mean size is within the margin. Agreement between methods doesn't show that they're right.", "quantities": [{"quantity": "the static solution energy from the guest's element, in eV", "methods_and_checks": [{"for": ["Al", "Ti", "Cu", "Mo", "Ru", "Rh", "Pd", "Ta", "β-Ta", "W", "β-W", "Ir", "Pt"], "about": "The guest's element is taken as Br₂ gas, which is not its standard state. Calculated in VASP, in an ideal crystal, at r²SCAN's structures, which began from learned potentials' searches. The other methods are single points. We found no sound measurement for this sort of guest and host, so these values are unchecked."}, {"for": ["Co", "fcc Co", "Ni"], "about": "The guest's element is taken as Br₂ gas, which is not its standard state. Calculated in VASP, in an ideal crystal, at RPBE's structures, which began from learned potentials' searches. The other methods are single points. We found no sound measurement for this sort of guest and host, so these values are unchecked."}], "members": [{"member": "Al", "note": "Its own record lists a doubt.", "r²SCAN": 4.88, "r²SCAN+rVV10": 4.71, "PBEsol": 3.91, "RPBE": 4.49}, {"member": "Ti", "r²SCAN": 1.27, "r²SCAN+rVV10": 1.11, "PBEsol": 1.11, "RPBE": 1.77}, {"member": "Co", "note": "Its own record lists a doubt.", "RPBE": 6.78, "r²SCAN": 6.71, "PBEsol": 6.73}, {"member": "fcc Co", "note": "Its own record lists a doubt.", "RPBE": 6.11, "r²SCAN": 7.07, "PBEsol": 5.72}, {"member": "Ni", "note": "Its own record lists a doubt.", "RPBE": 6.23, "r²SCAN": 6.87, "PBEsol": 6.1}, {"member": "Cu", "note": "Its own record lists a doubt.", "r²SCAN": 5.48, "r²SCAN+rVV10": 5.59, "PBEsol": 5.37, "RPBE": 5.08}, {"member": "Mo", "note": "Its own record lists a doubt.", "r²SCAN": 8.63, "r²SCAN+rVV10": 8.55, "PBEsol": 8.04, "RPBE": 8.5}, {"member": "Ru", "note": "Its own record lists a doubt.", "r²SCAN": 9.48, "r²SCAN+rVV10": 9.48, "PBEsol": 9.37, "RPBE": 9.31}, {"member": "Rh", "note": "Its own record lists a doubt.", "r²SCAN": 7.04, "r²SCAN+rVV10": 7.07, "PBEsol": 7.13, "RPBE": 6.83}, {"member": "Pd", "note": "Its own record lists a doubt.", "r²SCAN": 3.93, "r²SCAN+rVV10": 3.9, "PBEsol": 4.19, "RPBE": 4.02}, {"member": "Ta", "r²SCAN": 3.74, "r²SCAN+rVV10": 3.58, "PBEsol": 3.84, "RPBE": 4.25}, {"member": "β-Ta", "r²SCAN": 3.37, "r²SCAN+rVV10": 3.19, "PBEsol": 3.03, "RPBE": 3.77}, {"member": "W", "note": "Its own record lists a doubt.", "r²SCAN": 11.46, "r²SCAN+rVV10": 11.4, "PBEsol": 10.66, "RPBE": 11.14}, {"member": "β-W", "r²SCAN": 9.2, "r²SCAN+rVV10": 9.07, "PBEsol": 8.42, "RPBE": 9.07}, {"member": "Ir", "note": "Its own record lists a doubt.", "r²SCAN": 11.02, "r²SCAN+rVV10": 11.02, "PBEsol": 10.96, "RPBE": 10.74}, {"member": "Pt", "note": "Its own record lists a doubt.", "r²SCAN": 6.74, "r²SCAN+rVV10": 6.76, "PBEsol": 6.88, "RPBE": 6.57}], "agreement": {"margin": 0.03, "all methods": {"on_each_member's_sign": {"agree": 16, "disagree": 0}, "on_each_pair's_order": {"agree": 110, "disagree": 9, "too_close_to_tell": 1}}, "PBEsol against r²SCAN": {"on_each_member's_sign": {"agree": 16, "disagree": 0}, "on_each_pair's_order": {"agree": 111, "disagree": 7, "too_close_to_tell": 2}, "mean_difference": -0.339, "mean_absolute_difference_as_percent_of_the_mean_size": 6.2, "mean_absolute_difference_in_changes_between_members_as_percent_of_their_mean_size": 16.4}, "RPBE against r²SCAN": {"on_each_member's_sign": {"agree": 16, "disagree": 0}, "on_each_pair's_order": {"agree": 112, "disagree": 6, "too_close_to_tell": 2}, "mean_difference": -0.139, "mean_absolute_difference_as_percent_of_the_mean_size": 5.0, "mean_absolute_difference_in_changes_between_members_as_percent_of_their_mean_size": 13.5}, "r²SCAN+rVV10 against r²SCAN": {"on_each_member's_sign": {"agree": 13, "disagree": 0}, "on_each_pair's_order": {"agree": 78, "disagree": 0}, "mean_difference": -0.0623, "mean_absolute_difference_as_percent_of_the_mean_size": 1.3, "mean_absolute_difference_in_changes_between_members_as_percent_of_their_mean_size": 2.9}}}, {"quantity": "the static migration barrier in the easiest direction, in eV", "methods_and_checks": [{"for": ["Al", "Ti", "Cu", "Mo", "Ru", "Rh", "Pd", "Ta", "β-Ta", "β-W", "Ir", "Pt"], "about": "Calculated in VASP, in an ideal crystal, at r²SCAN's structures, which began from learned potentials' searches. The other methods are single points. We found no sound measurement for this sort of guest and host, so these values are unchecked."}, {"for": ["Co", "fcc Co", "Ni"], "about": "Calculated in VASP, in an ideal crystal, at RPBE's structures, which began from learned potentials' searches. The other methods are single points. We found no sound measurement for this sort of guest and host, so these values are unchecked."}], "members": [{"member": "Al", "note": "With vacancies in equilibrium, r²SCAN has only about 10^-21 of the guests as interstitials at 400 °C. Its own record lists a doubt.", "r²SCAN": 0.37, "r²SCAN+rVV10": 0.37, "PBEsol": 0.32, "RPBE": 0.29}, {"member": "Ti", "note": "With vacancies in equilibrium, r²SCAN has only about 10^-4 of the guests as interstitials at 400 °C. Its own record lists a doubt.", "r²SCAN": 0.7, "r²SCAN+rVV10": 0.7, "PBEsol": 0.55, "RPBE": 0.65}, {"member": "Co", "note": "With vacancies in equilibrium, RPBE has only about 10^-27 of the guests as interstitials at 400 °C. Its own record lists a doubt.", "RPBE": 0.12, "r²SCAN": 0.18, "PBEsol": 0.14}, {"member": "fcc Co", "note": "With vacancies in equilibrium, RPBE has only about 10^-22 of the guests as interstitials at 400 °C. Its own record lists a doubt.", "RPBE": 0.69, "r²SCAN": 0.62, "PBEsol": 0.88}, {"member": "Ni", "note": "With vacancies in equilibrium, RPBE has only about 10^-27 of the guests as interstitials at 400 °C. Its own record lists a doubt.", "RPBE": 0.47, "r²SCAN": 0.45, "PBEsol": 0.61}, {"member": "Cu", "note": "With vacancies in equilibrium, r²SCAN has only about 10^-24 of the guests as interstitials at 400 °C. Its own record lists a doubt.", "r²SCAN": 0.39, "r²SCAN+rVV10": 0.39, "PBEsol": 0.38, "RPBE": 0.29}, {"member": "Mo", "note": "With vacancies in equilibrium, r²SCAN has only about 10^-39 of the guests as interstitials at 400 °C. Its own record lists a doubt.", "r²SCAN": 0.04, "r²SCAN+rVV10": 0.04, "PBEsol": 0.05, "RPBE": 0.05}, {"member": "Ru", "note": "With vacancies in equilibrium, r²SCAN has only about 10^-42 of the guests as interstitials at 400 °C. Its own record lists a doubt.", "r²SCAN": 0.64, "r²SCAN+rVV10": 0.64, "PBEsol": 0.6, "RPBE": 0.6}, {"member": "Rh", "note": "With vacancies in equilibrium, r²SCAN has only about 10^-33 of the guests as interstitials at 400 °C. Its own record lists a doubt.", "r²SCAN": 1.28, "r²SCAN+rVV10": 1.33, "PBEsol": 1.43, "RPBE": 1.22}, {"member": "Pd", "note": "With vacancies in equilibrium, r²SCAN has only about 10^-23 of the guests as interstitials at 400 °C. Its own record lists a doubt.", "r²SCAN": 0.43, "r²SCAN+rVV10": 0.46, "PBEsol": 0.56, "RPBE": 0.38}, {"member": "Ta", "note": "With vacancies in equilibrium, r²SCAN has only about 10^-15 of the guests as interstitials at 400 °C.", "r²SCAN": 0.7, "r²SCAN+rVV10": 0.71, "PBEsol": 0.69, "RPBE": 0.62}, {"member": "β-Ta", "note": "With vacancies in equilibrium, r²SCAN has only about 10^-13 of the guests as interstitials at 400 °C. Its own record lists a doubt.", "r²SCAN": 1.27, "r²SCAN+rVV10": 1.3, "PBEsol": 1.2, "RPBE": 1.15}, {"member": "β-W", "note": "With vacancies in equilibrium, r²SCAN has only about 10^-32 of the guests as interstitials at 400 °C. Its own record lists a doubt.", "r²SCAN": 0.76, "r²SCAN+rVV10": 0.77, "PBEsol": 0.8, "RPBE": 0.72}, {"member": "Ir", "note": "With vacancies in equilibrium, r²SCAN has only about 10^-48 of the guests as interstitials at 400 °C. Its own record lists a doubt.", "r²SCAN": 1.34, "r²SCAN+rVV10": 1.37, "PBEsol": 1.28, "RPBE": 1.17}, {"member": "Pt", "note": "With vacancies in equilibrium, r²SCAN has only about 10^-31 of the guests as interstitials at 400 °C. Its own record lists a doubt.", "r²SCAN": 0.48, "r²SCAN+rVV10": 0.5, "PBEsol": 0.52, "RPBE": 0.44}], "agreement": {"margin": 0.03, "all methods": {"on_each_member's_sign": {"agree": 15, "disagree": 0}, "on_each_pair's_order": {"agree": 87, "disagree": 7, "too_close_to_tell": 11}}, "PBEsol against r²SCAN": {"on_each_member's_sign": {"agree": 15, "disagree": 0}, "on_each_pair's_order": {"agree": 89, "disagree": 7, "too_close_to_tell": 9}, "mean_difference": 0.024, "mean_absolute_difference_as_percent_of_the_mean_size": 12.6, "mean_absolute_difference_in_changes_between_members_as_percent_of_their_mean_size": 27.8}, "RPBE against r²SCAN": {"on_each_member's_sign": {"agree": 15, "disagree": 0}, "on_each_pair's_order": {"agree": 93, "disagree": 3, "too_close_to_tell": 9}, "mean_difference": -0.0527, "mean_absolute_difference_as_percent_of_the_mean_size": 10.3, "mean_absolute_difference_in_changes_between_members_as_percent_of_their_mean_size": 14.7}, "r²SCAN+rVV10 against r²SCAN": {"on_each_member's_sign": {"agree": 12, "disagree": 0}, "on_each_pair's_order": {"agree": 63, "disagree": 0, "too_close_to_tell": 3}, "mean_difference": 0.015, "mean_absolute_difference_as_percent_of_the_mean_size": 2.1, "mean_absolute_difference_in_changes_between_members_as_percent_of_their_mean_size": 4.0}}}, {"quantity": "log₁₀ of a lone interstitial's diffusivity in m²/s, in the fastest direction at 400 °C, by transition-state theory with the guest's own vibrations", "methods_and_checks": [{"for": ["Al", "Ti", "Cu", "Mo", "Ru", "Rh", "Pd", "Ta", "β-Ta", "β-W", "Ir", "Pt"], "about": "Calculated in VASP, in an ideal crystal, at r²SCAN's structures, which began from learned potentials' searches. The other methods are single points. We found no sound measurement for this sort of guest and host, so these values are unchecked."}, {"for": ["Co", "fcc Co", "Ni"], "about": "Calculated in VASP, in an ideal crystal, at RPBE's structures, which began from learned potentials' searches. The other methods are single points. We found no sound measurement for this sort of guest and host, so these values are unchecked."}], "members": [{"member": "Al", "note": "With vacancies in equilibrium, r²SCAN has only about 10^-21 of the guests as interstitials at 400 °C. Its own record lists a doubt.", "r²SCAN": -9.0, "r²SCAN+rVV10": -9.0, "PBEsol": -8.6, "RPBE": -8.4}, {"member": "Ti", "note": "With vacancies in equilibrium, r²SCAN has only about 10^-4 of the guests as interstitials at 400 °C. Its own record lists a doubt.", "r²SCAN": -11.1, "r²SCAN+rVV10": -11.0, "PBEsol": -9.9, "RPBE": -10.8}, {"member": "Co", "note": "With vacancies in equilibrium, RPBE has only about 10^-27 of the guests as interstitials at 400 °C. Its own record lists a doubt.", "RPBE": -8.3, "r²SCAN": -9.1, "PBEsol": -8.3}, {"member": "fcc Co", "note": "With vacancies in equilibrium, RPBE has only about 10^-22 of the guests as interstitials at 400 °C. Its own record lists a doubt.", "RPBE": -11.6, "r²SCAN": -12.0, "PBEsol": -12.7}, {"member": "Ni", "note": "With vacancies in equilibrium, RPBE has only about 10^-27 of the guests as interstitials at 400 °C. Its own record lists a doubt.", "RPBE": -11.0, "r²SCAN": -10.8, "PBEsol": -12.0}, {"member": "Cu", "note": "With vacancies in equilibrium, r²SCAN has only about 10^-24 of the guests as interstitials at 400 °C. Its own record lists a doubt.", "r²SCAN": -9.9, "r²SCAN+rVV10": -9.9, "PBEsol": -9.8, "RPBE": -9.3}, {"member": "Mo", "note": "With vacancies in equilibrium, r²SCAN has only about 10^-39 of the guests as interstitials at 400 °C. Its own record lists a doubt.", "r²SCAN": -8.3, "r²SCAN+rVV10": -8.3, "PBEsol": -8.3, "RPBE": -8.3}, {"member": "Ru", "note": "With vacancies in equilibrium, r²SCAN has only about 10^-42 of the guests as interstitials at 400 °C. Its own record lists a doubt.", "r²SCAN": -11.3, "r²SCAN+rVV10": -11.3, "PBEsol": -11.0, "RPBE": -11.0}, {"member": "Rh", "note": "With vacancies in equilibrium, r²SCAN has only about 10^-33 of the guests as interstitials at 400 °C. Its own record lists a doubt.", "r²SCAN": -15.4, "r²SCAN+rVV10": -15.7, "PBEsol": -16.4, "RPBE": -14.9}, {"member": "Pd", "note": "With vacancies in equilibrium, r²SCAN has only about 10^-23 of the guests as interstitials at 400 °C. Its own record lists a doubt.", "r²SCAN": -9.0, "r²SCAN+rVV10": -9.2, "PBEsol": -10.2, "RPBE": -8.8}, {"member": "Ta", "note": "With vacancies in equilibrium, r²SCAN has only about 10^-15 of the guests as interstitials at 400 °C.", "r²SCAN": -12.1, "r²SCAN+rVV10": -12.2, "PBEsol": -12.1, "RPBE": -11.5}, {"member": "β-Ta", "note": "With vacancies in equilibrium, r²SCAN has only about 10^-13 of the guests as interstitials at 400 °C. Its own record lists a doubt.", "r²SCAN": -15.4, "r²SCAN+rVV10": -15.5, "PBEsol": -15.1, "RPBE": -14.6}, {"member": "β-W", "note": "With vacancies in equilibrium, r²SCAN has only about 10^-32 of the guests as interstitials at 400 °C. Its own record lists a doubt.", "r²SCAN": -11.9, "r²SCAN+rVV10": -12.0, "PBEsol": -12.2, "RPBE": -11.6}, {"member": "Ir", "note": "With vacancies in equilibrium, r²SCAN has only about 10^-48 of the guests as interstitials at 400 °C. Its own record lists a doubt.", "r²SCAN": -15.9, "r²SCAN+rVV10": -16.1, "PBEsol": -15.4, "RPBE": -14.6}, {"member": "Pt", "note": "With vacancies in equilibrium, r²SCAN has only about 10^-31 of the guests as interstitials at 400 °C. Its own record lists a doubt.", "r²SCAN+rVV10": -10.1, "PBEsol": -10.3, "RPBE": -9.6}]}]}